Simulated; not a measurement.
{"material": "Pm-3m Fe₄N(100) on Pnma BaI₂(100)", "family": "metals on semiconductors and insulators", "design": {"substrate": "BaI2", "film": "Fe4N", "fit": 1}, "method": "One abrupt interface between two stoichiometric slabs in vacuum, at 0 K, with the film strained to the substrate. Indices are on the axes of each space group's standard setting. Each crystal was relaxed beforehand in r²SCAN+rVV10 in VASP. The learned potential PET-MAD ranked its faces and endings, and with D3 chose the arrangement, and but for magnetic metals and some other magnets set the film's thinning and inner displacements and each slab's far face, which DFT holds as they are. r²SCAN+rVV10 in our DFT code (PAW, 480 eV, dipole correction) relaxed up to 6 Å on each side of the interface, and the same atoms of each slab alone, for up to three pairs of endings. The values are those of the pair with the highest work of separation less the cost of its two cuts, which is the potential's less what the bare slabs gain in DFT. Band edges are those of the unstrained bulk crystals in HSE06, plus any spin–orbit shift from r²SCAN in VASP, lined up by the atoms' potentials in each slab's middle, and followed to the interface along any field there.", "check_against_measurements": {"summary": "The barriers were compared with published measurements on 249 pairs, whatever face was measured and with a pair's two barriers related by its measured gap, and were 0.45 eV off for electrons and 0.53 for holes (root mean square), with the largest misses on wide gaps. Their differences between two substrates under one metal beat predicting none, though for electrons only narrowly without the gaps of over 5 eV, but those between two metals on one substrate didn't: they were 0.44 eV off against 0.38, though 70% of those measured at 0.2 eV or more had the right sign. The works were compared with those of 62 pairs, mostly from liquid drops on ceramics or glass and then raised by 28% (the median by which the solid metals' calculated surface energies exceed their liquids' measured surface tensions), and were 0.76 J/m² too high on average, most of all on nitrides, SiC and diamond, and their differences were worse than predicting none (1.04 against 0.54 J/m²). The dipole is unchecked. Where two metals' barriers were calculated to differ by 0.65 eV or more, the measured difference was typically a third of that, so a ranking of metals is the calculation's, and may not hold in real contacts. The 25 electron barriers that were calculated at 0.6 eV or less, with 1.5 eV or more for holes, were 0.5 eV too low on average. About a fifth of the library was added after this comparison: most of its magnets, ordered alloys and semimetals, every crystal of over 24 atoms, and those with Pr, Nd or a noble gas. Eleven electron barriers with those metals, seven of them Cr's, were then 0.77 eV off, or 0.43 without Cr on BN, which was 2.2 eV too low. Three more were stopped unfinished.", "properties": {"electron barrier": {"bar": "missed, with an error in a change of substrate of 0.63 eV, against a bar of 0.40 and 1.31 for predicting no change", "least_change_taken_as_resolved": "0.65 eV"}, "hole barrier": {"bar": "missed, with an error in a change of substrate of 0.80 eV, against a bar of 0.40 and 1.71 for predicting no change", "least_change_taken_as_resolved": "0.8 eV"}}, "failed": {"a barrier's change between two metals on one substrate": "an error of 0.44 eV, against a bar of 0.40 and 0.38 for predicting no change", "work of separation": "an error in a change of 1.04 J/m², against a bar of 0.45 and 0.54 for predicting no change"}}, "known_limit": "Against measurements of liquid metals on crystals with a gap, this method's works of separation did worse than predicting no change. They are those of ideal, clean faces, and can be many times the measured ones, above all on diamond, SiC and nitrides.", "warnings": ["r²SCAN often makes a magnetic metal's moments too large, as it may Fe₄N's.", "Nothing tests how far the two crystals would react in time, or whether this interface could be grown. Other faces, endings or oxygen contents can give very different values."], "substrate": {"formula": "BaI2", "space_group": "Pnma", "lattice_lengths_A": [8.895, 5.285, 10.696], "face": "(100)", "cells_in_the_ending": 1, "outer_planes_before_relaxing": "I, I at 1.0 Å, Ba₂ at 2.0 Å, I at 2.9 Å", "on_the_relaxed_bare_face": "each element's outermost atom lies at a depth of 0.0 Å for I and 1.5 Å for Ba", "hse06_gap_eV": 3.9, "r2scan_rvv10_gap_without_spin_orbit_coupling_eV": 3.68, "spin_orbit_coupling_included": true, "bare_ionisation_energy_eV": 6.85, "bare_electron_affinity_eV": 2.96}, "film": {"formula": "Fe4N", "space_group": "Pm-3m", "lattice_lengths_A": [3.789, 3.789, 3.789], "face": "(100)", "cells_in_the_ending": 1, "outer_planes_before_relaxing": "Fe₂, Fe₂N at 1.9 Å", "on_the_relaxed_bare_face": "each element's outermost atom lies at a depth of 0.0 Å for Fe and 2.0 Å for N", "note": "The lattice lengths are the unstrained crystal's, and the bare levels the strained film's.", "bare_work_function_eV": 4.36}, "fit": "4 cells of Fe₄N(100) on 1 of BaI₂(100), with [011] along [010], in 56.5 Å² and 110 atoms; the film is strained by −0.2% and −1.4% in the plane and +0.9% along its normal", "values": {"electron_barrier_eV": 1.12, "hole_barrier_eV": 2.78, "work_of_separation_J_per_m2": 0.96, "shortest_distance_across_A": 2.69, "interface_dipole_eV": 0.28}, "standard_errors": {}, "definitions": {"electron_barrier_eV": "The substrate's conduction edge less the Fermi level.", "hole_barrier_eV": "The Fermi level less the substrate's valence edge.", "work_of_separation_J_per_m2": "The energy to part the interface into two relaxed slabs, with the film still strained.", "shortest_distance_across_A": "The shortest distance between an atom of the substrate and one of the film.", "interface_dipole_eV": "How far joining raises the film's levels against the substrate's, from where a common vacuum level puts them."}, "search": ["the learned potential PET-MAD, with D3's dispersion, relaxed 32 placings of 4 pairs of endings, and has a work of separation of 1.20 J/m² for this one", "BaI₂ ends, before relaxing and in one cell of its face, in I, I at 1.0 Å, Ba₂ at 2.0 Å, I at 2.9 Å", "Fe₄N ends, before relaxing and in one cell of its face, in Fe₂, Fe₂N at 1.9 Å", "the potential has no spin, and was given Cr in place of Fe", "in the search, magnetic Fe₄N kept its bulk's structure throughout"], "other_endings": ["in the same DFT with BaI₂ ending in I, I at 1.5 Å, Ba₂ at 2.5 Å, which ranks 0.16 J/m² behind: electron barrier 0.94 eV, hole barrier 2.96 eV, dipole +0.04 eV and work of separation 0.80 J/m², with a bare ionisation energy of 7.28 eV for BaI₂ and Fe–I nearest across (its joined cell's furthest atom, of I, moved 0.80 Å; less sure, for an unsettled relaxation)", "in the same DFT with Fe₄N ending in Fe₂N, Fe₂ at 1.9 Å, which ranks 0.38 J/m² behind: electron barrier 1.66 eV, hole barrier 2.23 eV, dipole −0.36 eV and work of separation 0.45 J/m², with a bare work function of 4.26 eV for Fe₄N and Fe–I nearest across (its joined cell's furthest atom, of I, moved 0.84 Å)"], "bonding": "shortest distance across 2.69 Å (Fe–I, the film's atom first); contacts within 1.17 times their covalent radii and 0.7 Å of both atoms' shortest: Fe–I 10.6 per nm² at 2.69–3.09 Å, Fe–Ba 3.5 per nm² at 3.59–3.93 Å", "magnetism": ["bulk Fe₄N is ferromagnetic, with 2.7 to 3.1 µB on Fe and 10.9 µB for each formula unit, which came lowest from 6 collinear starts in VASP's r²SCAN before it was relaxed, by 132 meV for each magnetic atom; longer and non-collinear orders weren't tried, and the real crystal's may differ", "in our DFT code's spheres, which differ from VASP's, its magnetic atoms nearest the interface have 2.7 to 3.1 µB on Fe, against 3.0 to 3.1 µB on Fe at the bare face; inside the slab they have 2.5 to 3.1 µB on Fe", "with spins started as in the bulk, the joined cell has 176.7 µB, and its parts 179.4"], "moments_of_the_structures_atoms_bohr_magnetons": [-0.0, 0.0, -0.0, -0.0, 0.0, 0.0, 0.0, 0.0, 0.0, 0.0, 0.0, 0.0, 0.0, 0.0, -0.0, 0.0, 0.0, 0.0, 0.0, -0.0, -0.0, 0.0, 0.0, 0.0, 0.0, 0.0, -0.01, -0.0, 0.02, 0.03, 2.68, 2.68, 0.06, 3.09, 2.55, 2.47, 2.48, 0.08, 3.12, 2.54, 2.48, 2.49, 0.08, 3.12, 2.48, 2.38, 2.47, 0.06, 3.1, 2.84, 2.68, 2.68, 0.06, 3.09, 2.55, 2.47, 2.48, 0.08, 3.12, 2.54, 2.48, 2.5, 0.07, 3.11, 2.5, 2.4, 2.33, 0.05, 3.06, 2.77, 2.68, 2.68, 0.06, 3.09, 2.55, 2.47, 2.48, 0.08, 3.12, 2.54, 2.49, 2.49, 0.08, 3.12, 2.48, 2.41, 2.46, 0.07, 3.13, 2.85, 2.68, 2.68, 0.06, 3.09, 2.55, 2.47, 2.48, 0.08, 3.12, 2.54, 2.48, 2.49, 0.08, 3.11, 2.48, 2.44, 2.46, 0.06, 3.01, 2.74], "structure": {"cell_A": [[5.285, 0.0, 0.0], [0.0, 10.696, 0.0], [0.0, 0.0, 50.4]], "symbols": "I I Ba Ba I I I I Ba Ba I I I I Ba Ba I I I I Ba Ba I I I I Ba Ba I I Fe Fe N Fe Fe Fe Fe N Fe Fe Fe Fe N Fe Fe Fe Fe N Fe Fe Fe Fe N Fe Fe Fe Fe N Fe Fe Fe Fe N Fe Fe Fe Fe N Fe Fe Fe Fe N Fe Fe Fe Fe N Fe Fe Fe Fe N Fe Fe Fe Fe N Fe Fe Fe Fe N Fe Fe Fe Fe N Fe Fe Fe Fe N Fe Fe Fe Fe N Fe Fe", "substrate_atoms": 30, "positions_from_the_learned_potential_A": [[1.31, 3.27, 7.05], [1.32, 9.8, 7.34], [1.32, 6.67, 8.89], [3.96, 1.34, 8.53], [3.97, 4.68, 9.7], [3.97, 8.88, 10.58], [1.32, 1.71, 11.15], [1.32, 6.1, 12.25], [1.32, 9.42, 13.19], [3.96, 4.07, 13.22], [3.96, 0.75, 14.15], [3.96, 7.14, 15.19], [1.32, 3.55, 15.67], [1.32, 9.95, 16.7], [1.32, 6.63, 17.64], [3.96, 1.28, 17.67], [3.96, 4.6, 18.6], [3.96, 8.9, 19.64], [1.32, 1.8, 20.11], [1.32, 6.1, 21.15], [1.32, 9.42, 22.08], [3.96, 4.07, 22.11], [3.96, 0.75, 23.05], [3.97, 6.9, 24.39], [1.33, 3.48, 24.94], [1.32, 9.92, 25.57], [1.33, 6.62, 26.75], [3.96, 1.33, 26.39], [4.0, 4.21, 28.03], [3.97, 9.13, 28.07], [1.34, 9.34, 43.35], [1.34, 1.32, 43.35], [2.66, 10.68, 43.35], [0.02, 10.68, 41.43], [2.66, 10.68, 41.43], [1.34, 9.34, 39.52], [1.34, 1.32, 39.52], [2.66, 10.68, 39.52], [0.02, 10.68, 37.61], [2.66, 10.68, 37.61], [1.34, 9.34, 35.7], [1.34, 1.32, 35.7], [2.66, 10.68, 35.7], [0.02, 10.68, 33.79], [2.66, 10.68, 33.79], [1.34, 9.34, 31.88], [1.34, 1.32, 31.88], [2.66, 10.68, 31.88], [0.02, 10.68, 29.97], [2.66, 10.68, 29.97], [1.34, 4.0, 43.35], [1.34, 6.67, 43.35], [2.66, 5.33, 43.35], [0.02, 5.33, 41.43], [2.66, 5.33, 41.43], [1.34, 4.0, 39.52], [1.34, 6.67, 39.52], [2.66, 5.33, 39.52], [0.02, 5.33, 37.61], [2.66, 5.33, 37.61], [1.34, 4.0, 35.7], [1.34, 6.67, 35.7], [2.66, 5.33, 35.7], [0.02, 5.33, 33.79], [2.66, 5.33, 33.79], [1.34, 4.0, 31.88], [1.34, 6.67, 31.88], [2.66, 5.33, 31.88], [0.02, 5.33, 29.97], [2.66, 5.33, 29.97], [3.99, 1.32, 43.35], [3.99, 4.0, 43.35], [0.02, 2.66, 43.35], [2.66, 2.66, 41.43], [0.02, 2.66, 41.43], [3.99, 1.32, 39.52], [3.99, 4.0, 39.52], [0.02, 2.66, 39.52], [2.66, 2.66, 37.61], [0.02, 2.66, 37.61], [3.99, 1.32, 35.7], [3.99, 4.0, 35.7], [0.02, 2.66, 35.7], [2.66, 2.66, 33.79], [0.02, 2.66, 33.79], [3.99, 1.32, 31.88], [3.99, 4.0, 31.88], [0.02, 2.66, 31.88], [2.66, 2.66, 29.97], [0.02, 2.66, 29.97], [3.99, 6.67, 43.35], [3.99, 9.34, 43.35], [0.02, 8.01, 43.35], [2.66, 8.01, 41.43], [0.02, 8.01, 41.43], [3.99, 6.67, 39.52], [3.99, 9.34, 39.52], [0.02, 8.01, 39.52], [2.66, 8.01, 37.61], [0.02, 8.01, 37.61], [3.99, 6.67, 35.7], [3.99, 9.34, 35.7], [0.02, 8.01, 35.7], [2.66, 8.01, 33.79], [0.02, 8.01, 33.79], [3.99, 6.67, 31.88], [3.99, 9.34, 31.88], [0.02, 8.01, 31.88], [2.66, 8.01, 29.97], [0.02, 8.01, 29.97]], "relaxed_positions_A": [[1.31, 3.27, 7.05], [1.32, 9.8, 7.34], [1.32, 6.67, 8.89], [3.96, 1.34, 8.53], [3.97, 4.68, 9.7], [3.97, 8.88, 10.58], [1.32, 1.71, 11.15], [1.32, 6.1, 12.25], [1.32, 9.42, 13.19], [3.96, 4.07, 13.22], [3.96, 0.75, 14.15], [3.96, 7.14, 15.19], [1.32, 3.55, 15.67], [1.32, 9.95, 16.7], [1.32, 6.63, 17.64], [3.96, 1.28, 17.67], [3.96, 4.6, 18.6], [3.96, 8.9, 19.64], [1.32, 1.8, 20.11], [1.32, 6.1, 21.15], [1.32, 9.42, 22.08], [3.96, 4.07, 22.11], [3.96, 0.75, 23.05], [3.96, 7.15, 24.04], [1.28, 3.56, 24.68], [1.38, 10.04, 25.58], [1.3, 6.67, 26.52], [4.02, 1.34, 26.6], [3.84, 4.64, 27.66], [4.07, 8.67, 27.98], [1.35, 9.11, 43.33], [1.35, 1.09, 43.33], [2.67, 10.45, 43.33], [0.03, 10.45, 41.42], [2.67, 10.45, 41.42], [1.35, 9.11, 39.51], [1.35, 1.09, 39.51], [2.67, 10.45, 39.51], [0.03, 10.45, 37.59], [2.67, 10.45, 37.59], [1.35, 9.11, 35.68], [1.35, 1.09, 35.68], [2.67, 10.45, 35.68], [0.08, 10.43, 33.79], [2.7, 10.43, 33.78], [1.43, 9.06, 31.83], [1.36, 1.07, 31.9], [2.71, 10.41, 31.89], [0.24, 10.4, 30.09], [2.96, 10.59, 29.94], [1.35, 3.76, 43.33], [1.35, 6.44, 43.33], [2.67, 5.1, 43.33], [0.03, 5.1, 41.42], [2.67, 5.1, 41.42], [1.35, 3.76, 39.51], [1.35, 6.44, 39.51], [2.67, 5.1, 39.51], [0.03, 5.1, 37.59], [2.67, 5.1, 37.59], [1.35, 3.76, 35.68], [1.35, 6.44, 35.68], [2.67, 5.1, 35.68], [-0.02, 5.1, 33.75], [2.63, 5.1, 33.76], [1.27, 3.77, 31.78], [1.34, 6.4, 31.95], [2.64, 5.07, 31.86], [-0.1, 5.07, 30.07], [2.35, 5.29, 29.93], [3.99, 1.09, 43.33], [3.99, 3.76, 43.33], [0.03, 2.43, 43.33], [2.67, 2.43, 41.42], [0.03, 2.43, 41.42], [3.99, 1.09, 39.51], [3.99, 3.76, 39.51], [0.03, 2.43, 39.51], [2.67, 2.43, 37.59], [0.03, 2.43, 37.59], [3.99, 1.09, 35.68], [3.99, 3.76, 35.68], [0.03, 2.43, 35.68], [2.63, 2.44, 33.77], [0.02, 2.46, 33.78], [4.0, 1.06, 32.0], [3.9, 3.7, 31.81], [0.01, 2.41, 31.89], [2.47, 2.3, 30.08], [-0.27, 2.07, 29.97], [3.99, 6.44, 43.33], [3.99, 9.11, 43.33], [0.03, 7.77, 43.33], [2.67, 7.77, 41.42], [0.03, 7.77, 41.42], [3.99, 6.44, 39.51], [3.99, 9.11, 39.51], [0.03, 7.77, 39.51], [2.67, 7.77, 37.59], [0.03, 7.77, 37.59], [3.99, 6.44, 35.68], [3.99, 9.11, 35.68], [0.03, 7.77, 35.68], [2.7, 7.76, 33.77], [0.05, 7.75, 33.78], [3.97, 6.42, 31.83], [4.08, 9.12, 31.87], [0.05, 7.75, 31.89], [2.72, 7.77, 30.12], [0.29, 7.53, 29.96]], "largest_force_eV_per_A": 0.07}, "run_times": ["structure search with the learned potential PET-MAD and D3 (110 atoms): 207 s on 16 vCPUs (AMD EPYC).", "r²SCAN+rVV10 potentials and edges of a bulk crystal in our DFT code (12 atoms): 6 s on 16 vCPUs (AMD EPYC).", "HSE06 band edges of a bulk crystal in our DFT code (12 atoms): 20 s on 16 vCPUs (AMD EPYC).", "r²SCAN+rVV10 relaxation of a slab in our DFT code, 13 runs (30 to 110 atoms): 34 to 4,106 s each on 16 vCPUs (AMD EPYC, Intel Xeon).", "r²SCAN+rVV10 single point of a slab in our DFT code, 3 runs (110 atoms): 460 to 679 s each on 60 vCPUs (AMD EPYC).", "r²SCAN+rVV10 single point of a slab in our DFT code, 4 runs (30 to 80 atoms): 30 to 429 s each on 16 vCPUs (AMD EPYC, Intel Xeon)."]}